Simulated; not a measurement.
{"material": "Pbcm PbO(100) on Pmmm KAuO₂(011)", "family": "junctions of semiconductors and insulators", "design": {"substrate": "KAuO2", "film": "PbO", "fit": 1}, "method": "One abrupt interface between two stoichiometric slabs in vacuum, at 0 K, with the film strained to the substrate. Indices are on the axes of each space group's standard setting. Each crystal was relaxed beforehand in r²SCAN+rVV10 in VASP. The learned potential PET-MAD ranked its faces and endings, and with D3 chose the arrangement, and but for magnetic metals and some other magnets set the film's thinning and inner displacements and each slab's far face, which DFT holds as they are. r²SCAN+rVV10 in our DFT code (PAW, 480 eV, dipole correction) relaxed up to 6 Å on each side of the interface, and the same atoms of each slab alone, for up to three pairs of endings. The values are those of the pair with the highest work of separation less the cost of its two cuts, which is the potential's less what the bare slabs gain in DFT. Band edges are those of the unstrained bulk crystals in HSE06, plus any spin–orbit shift from r²SCAN in VASP, lined up by the atoms' potentials in each slab's middle, and followed to the interface along any field there.", "check_against_measurements": {"summary": "The valence offsets were compared with published measurements on 103 pairs, whatever face was measured, and the conduction offsets on 40, many of them derived from measured gaps. They were 0.91 and 0.93 eV off (root mean square). Half of the valence offsets were within 0.38 eV, but 19 missed by over 1 eV, and the worst by 3.9 eV. Sorted afterwards, those with a face that is said to be made neutral by a partly filled plane, or with a warning of a field, did no better than predicting no change, and those with a gap of over 6 eV were about 1.2 eV off. The work and the dipole are unchecked. About a fifth of the library was added after this comparison: most of its magnets, ordered alloys and semimetals, every crystal of over 24 atoms, and those with Pr, Nd or a noble gas.", "properties": {"valence offset": {"bar": "missed, with a mean error in a change of 0.92 eV, against a bar of 0.35 and 1.76 for predicting no change", "least_change_taken_as_resolved": "0.95 eV"}, "conduction offset": {"bar": "missed, with a mean error in a change of 0.70 eV, against a bar of 0.35 and 1.42 for predicting no change", "least_change_taken_as_resolved": "0.95 eV"}}}, "warnings": ["Nothing tests how far the two crystals would react in time, or whether this interface could be grown. Other faces, endings or oxygen contents can give very different values."], "substrate": {"formula": "KAuO2", "space_group": "Pmmm", "lattice_lengths_A": [3.025, 3.519, 5.806], "face": "(011)", "cells_in_the_ending": 1, "outer_planes_before_relaxing": "O, KAu at 0.7 Å, O at 1.4 Å", "on_the_relaxed_bare_face": "each element's outermost atom lies at a depth of 0.0 Å for O, 0.5 Å for Au and 0.5 Å for K", "hse06_gap_eV": 2.9, "r2scan_rvv10_gap_without_spin_orbit_coupling_eV": 1.52, "spin_orbit_coupling_included": true, "bare_ionisation_energy_eV": 6.01, "bare_electron_affinity_eV": 3.11}, "film": {"formula": "PbO", "space_group": "Pbcm", "lattice_lengths_A": [5.915, 5.502, 4.724], "face": "(100)", "cells_in_the_ending": 1, "outer_planes_before_relaxing": "Pb₂, O₂ at 0.6 Å, O₂ at 2.2 Å, Pb₂ at 2.7 Å", "on_the_relaxed_bare_face": "each element's outermost atom lies at a depth of 0.0 Å for Pb and 0.6 Å for O", "note": "The lattice lengths are the unstrained crystal's, and the bare levels the strained film's.", "hse06_gap_eV": 2.9, "r2scan_rvv10_gap_without_spin_orbit_coupling_eV": 2.45, "spin_orbit_coupling_included": true, "bare_ionisation_energy_eV": 5.49, "bare_electron_affinity_eV": 2.59}, "fit": "3 cells of PbO(100) on 4 of KAuO₂(011), with [01-1] along [11-1], in 82.1 Å² and 224 atoms; the film is strained by +4.9% and +0.4% in the plane and −1.1% along its normal", "values": {"valence_offset_eV": 0.76, "conduction_offset_eV": 0.76, "work_of_separation_J_per_m2": 0.35, "shortest_distance_across_A": 3.07, "interface_dipole_eV": 0.23, "alignment": "staggered (type II), with the lower conduction edge in KAuO₂ and the higher valence edge in PbO"}, "standard_errors": {}, "definitions": {"valence_offset_eV": "The film's valence edge less the substrate's.", "conduction_offset_eV": "The film's conduction edge less the substrate's.", "work_of_separation_J_per_m2": "The energy to part the interface into two relaxed slabs, with the film still strained.", "shortest_distance_across_A": "The shortest distance between an atom of the substrate and one of the film.", "interface_dipole_eV": "How far joining raises the film's levels against the substrate's, from where a common vacuum level puts them."}, "search": ["the learned potential PET-MAD, with D3's dispersion, relaxed 32 placings, and has a work of separation of 0.38 J/m² for this one", "KAuO₂ ends, before relaxing and in one cell of its face, in O, KAu at 0.7 Å, O at 1.4 Å", "PbO ends, before relaxing and in one cell of its face, in Pb₂, O₂ at 0.6 Å, O₂ at 2.2 Å, Pb₂ at 2.7 Å"], "other_endings": [], "bonding": "shortest distance across 3.07 Å (Pb–O, the film's atom first); contacts within 1.17 times their covalent radii and 0.7 Å of both atoms' shortest: Pb–K 4.9 per nm² at 3.59–3.90 Å", "structure": {"cell_A": [[3.025, 6.789, 0.0], [-9.075, 6.789, 0.0], [0.0, 0.0, 60.48]], "symbols": "O K Au O O K Au O O K Au O O K Au O O K Au O O K Au O O K Au O O K Au O O K Au O O K Au O O K Au O O K Au O O K Au O O K Au O O K Au O O K Au O O K Au O O K Au O O K Au O O K Au O O K Au O O K Au O O K Au O O K Au O O K Au O O K Au O O K Au O O K Au O O K Au O O K Au O O K Au O O K Au O Pb Pb O O O O Pb Pb Pb Pb O O O O Pb Pb Pb Pb O O O O Pb Pb Pb Pb O O O O Pb Pb Pb Pb O O O O Pb Pb Pb Pb O O O O Pb Pb Pb Pb O O O O Pb Pb Pb Pb O O O O Pb Pb Pb Pb O O O O Pb Pb Pb Pb O O O O Pb Pb Pb Pb O O O O Pb Pb Pb Pb O O O O Pb Pb", "substrate_atoms": 128, "positions_from_the_learned_potential_A": [[-4.53, 8.24, 7.61], [-6.04, 12.93, 8.17], [-6.05, 9.47, 8.07], [-4.53, 10.71, 8.57], [-7.56, 6.4, 10.51], [-6.05, 10.95, 11.09], [-6.05, 7.55, 11.16], [-4.54, 8.72, 11.79], [-4.54, 11.37, 13.43], [-6.05, 9.12, 14.12], [-6.05, 12.52, 14.12], [-4.54, 6.87, 14.81], [-4.54, 9.55, 16.44], [-6.05, 7.3, 17.13], [-6.05, 10.69, 17.13], [-4.54, 11.83, 17.82], [-4.54, 7.73, 19.45], [-6.05, 12.26, 20.14], [-6.05, 8.87, 20.14], [-4.54, 10.01, 20.83], [-7.56, 5.9, 22.46], [-6.05, 10.44, 23.15], [-6.05, 7.04, 23.15], [-4.54, 8.19, 23.84], [-4.53, 10.84, 25.49], [-6.04, 8.61, 26.15], [-6.05, 12.01, 26.12], [-7.56, 6.37, 26.79], [-4.53, 8.92, 28.68], [-6.04, 6.71, 29.1], [-6.04, 10.16, 29.17], [-4.53, 11.36, 29.74], [-1.51, 8.24, 7.61], [-6.04, 6.14, 8.17], [-3.02, 9.47, 8.07], [-4.53, 3.92, 8.57], [-4.54, 6.4, 10.51], [-3.02, 10.95, 11.09], [-3.02, 7.55, 11.16], [-1.51, 8.72, 11.79], [-4.54, 4.59, 13.43], [-3.02, 9.12, 14.12], [-6.05, 5.73, 14.12], [-1.51, 6.87, 14.81], [-1.51, 9.55, 16.44], [-3.02, 7.3, 17.13], [-3.02, 10.69, 17.13], [-4.54, 5.04, 17.82], [-1.51, 7.73, 19.45], [-6.05, 5.47, 20.14], [-3.02, 8.87, 20.14], [-1.51, 10.01, 20.83], [-4.54, 5.9, 22.46], [-3.02, 10.44, 23.15], [-3.02, 7.04, 23.15], [-1.51, 8.19, 23.84], [-4.53, 4.06, 25.5], [-3.02, 8.61, 26.16], [-6.05, 5.22, 26.14], [-4.54, 6.37, 26.8], [-1.51, 8.93, 28.64], [-3.01, 6.7, 29.11], [-3.01, 10.15, 29.2], [-4.52, 4.58, 29.69], [-7.56, 8.24, 7.61], [0.01, 6.14, 8.17], [0.0, 2.68, 8.07], [1.52, 3.92, 8.57], [1.51, 6.4, 10.51], [0.0, 4.16, 11.09], [0.0, 0.76, 11.16], [-7.56, 8.72, 11.79], [1.51, 4.59, 13.43], [0.0, 2.33, 14.12], [0.0, 5.73, 14.12], [-7.56, 6.87, 14.81], [-7.56, 9.55, 16.44], [0.0, 0.51, 17.13], [0.0, 3.9, 17.13], [1.51, 5.04, 17.82], [-7.56, 7.73, 19.45], [0.0, 5.47, 20.14], [0.0, 2.08, 20.14], [-7.56, 10.01, 20.83], [1.51, 5.9, 22.46], [0.0, 3.65, 23.15], [0.0, 0.25, 23.15], [-7.56, 8.19, 23.84], [1.51, 4.06, 25.49], [0.0, 1.83, 26.13], [0.0, 5.22, 26.15], [1.52, 6.38, 26.78], [-7.55, 8.94, 28.6], [-6.03, 13.48, 29.02], [0.01, 3.37, 29.14], [1.51, 4.6, 29.62], [-1.51, 1.45, 7.61], [-3.02, 6.14, 8.17], [-3.02, 2.68, 8.07], [-1.51, 3.92, 8.57], [-1.51, 6.4, 10.51], [-3.02, 4.16, 11.09], [0.0, 7.55, 11.16], [-1.51, 1.93, 11.79], [-1.51, 4.59, 13.43], [-3.02, 2.33, 14.12], [-3.02, 5.73, 14.12], [1.51, 6.87, 14.81], [-1.51, 2.76, 16.44], [0.0, 7.3, 17.13], [-3.02, 3.9, 17.13], [-1.51, 5.04, 17.82], [1.51, 7.73, 19.45], [-3.02, 5.47, 20.14], [0.0, 8.87, 20.14], [-1.51, 3.22, 20.83], [-1.51, 5.9, 22.46], [-3.02, 3.65, 23.15], [0.0, 7.04, 23.15], [-1.51, 1.4, 23.84], [-1.51, 4.05, 25.51], [0.0, 8.6, 26.16], [-3.02, 5.22, 26.15], [-1.51, 6.37, 26.82], [-1.5, 2.12, 28.66], [0.01, 6.7, 29.16], [-3.01, 3.35, 29.18], [-1.5, 4.56, 29.7], [-0.14, 5.64, 52.87], [-5.84, 11.23, 52.87], [1.96, 6.25, 52.31], [1.39, 3.28, 52.31], [-1.13, 2.16, 50.76], [-0.57, 5.12, 50.75], [0.72, 3.31, 50.19], [-2.66, 4.51, 50.19], [-0.13, 5.61, 46.97], [-5.83, 11.2, 46.97], [1.95, 6.27, 46.42], [1.36, 3.29, 46.42], [-1.16, 2.15, 44.84], [-0.57, 5.14, 44.84], [0.72, 3.28, 44.29], [-2.65, 4.47, 44.28], [-0.13, 5.61, 41.12], [-5.83, 11.2, 41.12], [1.95, 6.27, 40.57], [1.36, 3.29, 40.57], [-1.16, 2.15, 38.99], [-0.57, 5.14, 38.99], [0.72, 3.28, 38.44], [-2.65, 4.47, 38.43], [-0.16, 5.58, 35.2], [-5.85, 11.17, 35.23], [1.94, 6.2, 34.65], [1.36, 3.25, 34.7], [-1.17, 2.11, 33.12], [-0.59, 5.08, 33.1], [0.71, 3.27, 32.54], [-2.69, 4.41, 32.54], [-2.15, 10.17, 52.87], [-1.8, 2.17, 52.87], [-3.09, 3.98, 52.31], [-0.63, 7.81, 52.31], [-3.15, 6.68, 50.76], [-2.59, 9.65, 50.75], [-1.3, 7.84, 50.19], [-4.67, 9.04, 50.19], [-2.15, 10.13, 46.97], [-1.8, 2.15, 46.97], [-3.1, 4.0, 46.42], [-0.65, 7.81, 46.42], [-3.18, 6.68, 44.84], [-2.59, 9.66, 44.84], [-1.3, 7.81, 44.29], [-4.67, 9.0, 44.28], [-2.15, 10.13, 41.12], [-1.8, 2.15, 41.12], [-3.1, 4.0, 40.57], [-0.65, 7.81, 40.57], [-3.18, 6.68, 38.99], [-2.59, 9.66, 38.99], [-1.3, 7.81, 38.44], [-4.67, 9.0, 38.43], [-2.18, 10.12, 35.23], [-1.83, 2.13, 35.23], [-3.11, 3.94, 34.72], [-0.65, 7.76, 34.63], [-3.18, 6.65, 33.05], [-2.61, 9.6, 33.1], [-1.32, 7.79, 32.54], [-4.71, 9.0, 32.51], [-7.2, 7.9, 52.87], [-3.82, 6.7, 52.87], [-5.1, 8.51, 52.31], [-5.67, 5.54, 52.31], [-5.17, 11.21, 50.76], [-7.63, 7.39, 50.75], [-6.34, 5.57, 50.19], [2.38, 6.77, 50.19], [-7.19, 7.87, 46.97], [-3.82, 6.67, 46.97], [-5.11, 8.53, 46.42], [-5.69, 5.55, 46.42], [-5.2, 11.2, 44.84], [-7.63, 7.4, 44.84], [-6.34, 5.54, 44.29], [2.39, 6.73, 44.28], [-7.19, 7.87, 41.12], [-3.82, 6.67, 41.12], [-5.11, 8.53, 40.57], [-5.69, 5.55, 40.57], [-5.2, 11.2, 38.99], [-7.63, 7.4, 38.99], [-6.34, 5.54, 38.44], [2.39, 6.73, 38.43], [-7.22, 7.85, 35.21], [-3.83, 6.66, 35.18], [-5.15, 8.47, 34.64], [-5.67, 5.49, 34.68], [-5.18, 11.15, 33.12], [-7.66, 7.33, 33.09], [-6.34, 5.49, 32.54], [2.36, 6.73, 32.56]], "relaxed_positions_A": [[-4.53, 8.24, 7.61], [-6.04, 12.93, 8.17], [-6.05, 9.47, 8.07], [-4.53, 10.71, 8.57], [-7.56, 6.4, 10.51], [-6.05, 10.95, 11.09], [-6.05, 7.55, 11.16], [-4.54, 8.72, 11.79], [-4.54, 11.37, 13.43], [-6.05, 9.12, 14.12], [-6.05, 12.52, 14.12], [-4.54, 6.87, 14.81], [-4.54, 9.55, 16.44], [-6.05, 7.3, 17.13], [-6.05, 10.69, 17.13], [-4.54, 11.83, 17.82], [-4.54, 7.73, 19.45], [-6.05, 12.26, 20.14], [-6.05, 8.87, 20.14], [-4.54, 10.01, 20.83], [-7.56, 5.9, 22.46], [-6.05, 10.44, 23.15], [-6.05, 7.04, 23.15], [-4.54, 8.19, 23.84], [-4.53, 10.85, 25.48], [-6.04, 8.61, 26.17], [-6.04, 12.01, 26.12], [-7.55, 6.37, 26.79], [-4.51, 8.93, 28.64], [-6.03, 6.73, 29.11], [-6.03, 10.17, 29.14], [-4.52, 11.36, 29.72], [-1.51, 8.24, 7.61], [-6.04, 6.14, 8.17], [-3.02, 9.47, 8.07], [-4.53, 3.92, 8.57], [-4.54, 6.4, 10.51], [-3.02, 10.95, 11.09], [-3.02, 7.55, 11.16], [-1.51, 8.72, 11.79], [-4.54, 4.59, 13.43], [-3.02, 9.12, 14.12], [-6.05, 5.73, 14.12], [-1.51, 6.87, 14.81], [-1.51, 9.55, 16.44], [-3.02, 7.3, 17.13], [-3.02, 10.69, 17.13], [-4.54, 5.04, 17.82], [-1.51, 7.73, 19.45], [-6.05, 5.47, 20.14], [-3.02, 8.87, 20.14], [-1.51, 10.01, 20.83], [-4.54, 5.9, 22.46], [-3.02, 10.44, 23.15], [-3.02, 7.04, 23.15], [-1.51, 8.19, 23.84], [-4.53, 4.06, 25.49], [-3.02, 8.6, 26.19], [-6.04, 5.21, 26.14], [-4.53, 6.37, 26.81], [-1.5, 8.94, 28.6], [-3.01, 6.71, 29.17], [-3.01, 10.16, 29.17], [-4.51, 4.58, 29.66], [-7.56, 8.24, 7.61], [0.01, 6.14, 8.17], [0.0, 2.68, 8.07], [1.52, 3.92, 8.57], [1.51, 6.4, 10.51], [0.0, 4.16, 11.09], [0.0, 0.76, 11.16], [-7.56, 8.72, 11.79], [1.51, 4.59, 13.43], [0.0, 2.33, 14.12], [0.0, 5.73, 14.12], [-7.56, 6.87, 14.81], [-7.56, 9.55, 16.44], [0.0, 0.51, 17.13], [0.0, 3.9, 17.13], [1.51, 5.04, 17.82], [-7.56, 7.73, 19.45], [0.0, 5.47, 20.14], [0.0, 2.08, 20.14], [-7.56, 10.01, 20.83], [1.51, 5.9, 22.46], [0.0, 3.65, 23.15], [0.0, 0.25, 23.15], [-7.56, 8.19, 23.84], [1.52, 4.07, 25.47], [0.01, 1.82, 26.15], [0.01, 5.22, 26.14], [1.52, 6.38, 26.78], [-7.54, 8.95, 28.56], [-6.02, 13.49, 29.04], [0.02, 3.37, 29.11], [1.53, 4.6, 29.6], [-1.51, 1.45, 7.61], [-3.02, 6.14, 8.17], [-3.02, 2.68, 8.07], [-1.51, 3.92, 8.57], [-1.51, 6.4, 10.51], [-3.02, 4.16, 11.09], [0.0, 7.55, 11.16], [-1.51, 1.93, 11.79], [-1.51, 4.59, 13.43], [-3.02, 2.33, 14.12], [-3.02, 5.73, 14.12], [1.51, 6.87, 14.81], [-1.51, 2.76, 16.44], [0.0, 7.3, 17.13], [-3.02, 3.9, 17.13], [-1.51, 5.04, 17.82], [1.51, 7.73, 19.45], [-3.02, 5.47, 20.14], [0.0, 8.87, 20.14], [-1.51, 3.22, 20.83], [-1.51, 5.9, 22.46], [-3.02, 3.65, 23.15], [0.0, 7.04, 23.15], [-1.51, 1.4, 23.84], [-1.51, 4.06, 25.5], [0.0, 8.6, 26.18], [-3.02, 5.21, 26.15], [-1.5, 6.36, 26.82], [-1.5, 2.14, 28.61], [0.03, 6.71, 29.18], [-3.01, 3.37, 29.14], [-1.49, 4.56, 29.68], [-0.16, 5.63, 52.79], [-5.86, 11.22, 52.79], [1.93, 6.24, 52.23], [1.36, 3.28, 52.23], [-1.16, 2.15, 50.68], [-0.59, 5.12, 50.68], [0.69, 3.3, 50.11], [-2.68, 4.5, 50.11], [-0.16, 5.6, 46.9], [-5.86, 11.2, 46.9], [1.92, 6.26, 46.34], [1.34, 3.28, 46.34], [-1.19, 2.15, 44.77], [-0.6, 5.13, 44.76], [0.69, 3.28, 44.21], [-2.68, 4.47, 44.21], [-0.16, 5.6, 41.05], [-5.86, 11.2, 41.05], [1.92, 6.26, 40.49], [1.34, 3.28, 40.49], [-1.19, 2.15, 38.92], [-0.6, 5.13, 38.91], [0.69, 3.28, 38.36], [-2.68, 4.47, 38.36], [-0.17, 5.58, 35.19], [-5.86, 11.15, 35.22], [1.93, 6.18, 34.63], [1.35, 3.24, 34.68], [-1.17, 2.11, 33.11], [-0.59, 5.08, 33.08], [0.7, 3.27, 32.53], [-2.68, 4.42, 32.51], [-2.18, 10.16, 52.79], [-1.83, 2.17, 52.79], [-3.11, 3.98, 52.23], [-0.65, 7.8, 52.23], [-3.17, 6.68, 50.68], [-2.61, 9.65, 50.68], [-1.32, 7.83, 50.11], [-4.7, 9.03, 50.11], [-2.17, 10.13, 46.9], [-1.82, 2.14, 46.9], [-3.12, 4.0, 46.34], [-0.68, 7.81, 46.34], [-3.2, 6.67, 44.77], [-2.61, 9.66, 44.76], [-1.32, 7.8, 44.21], [-4.69, 8.99, 44.21], [-2.17, 10.13, 41.05], [-1.82, 2.14, 41.05], [-3.12, 4.0, 40.49], [-0.68, 7.81, 40.49], [-3.2, 6.67, 38.92], [-2.61, 9.66, 38.91], [-1.32, 7.8, 38.36], [-4.69, 8.99, 38.36], [-2.19, 10.12, 35.22], [-1.85, 2.14, 35.22], [-3.13, 3.94, 34.69], [-0.66, 7.76, 34.61], [-3.18, 6.64, 33.02], [-2.63, 9.6, 33.08], [-1.34, 7.8, 32.52], [-4.72, 9.0, 32.49], [-7.22, 7.9, 52.79], [-3.84, 6.7, 52.79], [-5.12, 8.51, 52.23], [-5.69, 5.54, 52.23], [-5.19, 11.2, 50.68], [-7.65, 7.38, 50.68], [-6.36, 5.57, 50.11], [2.36, 6.77, 50.11], [-7.22, 7.87, 46.9], [-3.84, 6.67, 46.9], [-5.14, 8.52, 46.34], [-5.72, 5.55, 46.34], [-5.22, 11.2, 44.77], [-7.66, 7.4, 44.76], [-6.37, 5.54, 44.21], [2.36, 6.73, 44.21], [-7.22, 7.87, 41.05], [-3.84, 6.67, 41.05], [-5.14, 8.52, 40.49], [-5.72, 5.55, 40.49], [-5.22, 11.2, 38.92], [-7.66, 7.4, 38.91], [-6.37, 5.54, 38.36], [2.36, 6.73, 38.36], [-7.23, 7.84, 35.19], [-3.84, 6.66, 35.16], [-5.16, 8.46, 34.6], [-5.69, 5.49, 34.64], [-5.2, 11.14, 33.1], [-7.67, 7.32, 33.07], [-6.37, 5.48, 32.51], [2.34, 6.74, 32.56]], "largest_force_eV_per_A": 0.027}, "run_times": ["structure search with the learned potential PET-MAD and D3 (224 atoms): 557 s on 16 vCPUs (AMD EPYC).", "r²SCAN+rVV10 potentials and edges of a bulk crystal in our DFT code, 2 runs (4 to 8 atoms): 3 to 5 s each on 16 vCPUs (AMD EPYC).", "HSE06 band edges of a bulk crystal in our DFT code, 2 runs (4 to 8 atoms): 5 to 8 s each on 16 vCPUs (AMD EPYC, Intel Xeon).", "r²SCAN+rVV10 relaxation of a slab in our DFT code, 3 runs (96 to 224 atoms): 38 to 519 s each on 16 vCPUs (AMD EPYC).", "r²SCAN+rVV10 single point of a slab in our DFT code, 3 runs (96 to 224 atoms): 49 to 343 s each on 16 vCPUs (AMD EPYC)."]}